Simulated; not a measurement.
{"material": "amorphous Si₁₁Ge₁₀Te₇₉", "family": "chalcogenide glasses", "design": {"Ge": 10, "As": 0, "Sb": 0, "Si": 11, "Ga": 0, "chalcogens": {"Te": 100}}, "nominal_atomic_percent": {"Si": 11, "Ge": 10, "Te": 79.0}, "method": "One small cell of this glass, which a learned potential quenched from the melt. r²SCAN-D3 in the DFT code relaxed the atoms without spin, in a cell whose volume the potential had set, and HSE06 was run on the result. A gap lies between a cell's highest filled and lowest empty levels at Γ. The gap without tail states leaves about four orbitals per hundred atoms out of each band. The formation energy is from the elements' crystals, with no correction. The quench is many orders of magnitude faster than any real melt's, and the glass has no hydrogen or pores, so a deposited film may be denser or lighter. This composition may crystallise or unmix when it is really melted. In tests r²SCAN-D3 lowered the potential's resting cells by 20 to 75 meV/atom, so the potential's structures are approximate.", "check_against_measurements": "None of these values has been checked against measurements.", "atoms_in_the_cell": {"Ge": 8, "Si": 9, "Te": 64}, "shows_crystalline_order": false, "formation_energy_ev_per_atom": 0.066, "r2scan_gap_ev": 0.295, "r2scan_gap_without_tail_states_ev": 0.986, "hse06_gap_ev": 0.51, "hse06_gap_without_tail_states_ev": 1.36, "relaxation": {"converged": true, "steps": 26, "energy_change_ev": -4.153, "largest_force_left_ev_per_angstrom": 0.039}, "structure_from_the_learned_potential": {"cubic_cell_side_angstrom": 14.323, "positions_angstrom": {"Ge": [[8.709, 7.402, 4.223], [12.067, 12.068, 4.228], [11.208, 5.682, 10.223], [10.808, 11.285, 0.907], [5.099, 8.559, 4.57], [3.351, 7.615, 10.336], [10.277, 3.2, 13.599], [11.99, 1.498, 9.255]], "Si": [[11.622, 7.721, 7.216], [5.222, 1.29, 7.747], [0.137, 7.097, 9.67], [4.246, 13.212, 1.785], [1.76, 10.574, 3.917], [6.277, 6.952, 1.092], [5.931, 7.287, 13.072], [7.498, 13.057, 2.079], [4.279, 4.27, 14.055]], "Te": [[0.128, 12.838, 9.546], [1.565, 3.419, 6.791], [8.218, 2.188, 9.854], [7.424, 9.269, 5.514], [11.701, 8.859, 0.518], [2.356, 11.541, 1.615], [12.754, 7.618, 11.399], [1.555, 9.071, 9.077], [11.011, 0.199, 4.822], [1.845, 5.458, 10.493], [11.308, 7.613, 4.7], [13.342, 1.5, 3.383], [11.44, 11.875, 11.368], [9.39, 12.092, 13.219], [0.715, 3.748, 1.698], [13.689, 0.378, 7.616], [9.035, 11.195, 2.829], [10.22, 14.045, 10.044], [13.35, 5.895, 7.713], [10.645, 11.213, 6.67], [13.334, 2.937, 11.003], [0.772, 8.314, 3.302], [3.514, 10.296, 5.718], [12.32, 1.608, 13.172], [12.758, 9.904, 7.825], [4.842, 8.829, 1.983], [12.664, 12.891, 1.571], [7.623, 5.138, 4.968], [3.823, 8.625, 12.74], [3.78, 1.898, 13.346], [0.336, 12.246, 5.137], [3.384, 14.129, 6.829], [6.982, 4.585, 8.835], [3.133, 1.164, 1.607], [7.926, 8.435, 11.981], [5.952, 0.319, 9.957], [8.682, 7.495, 1.568], [2.704, 12.384, 12.677], [7.028, 1.682, 5.988], [12.876, 5.502, 1.347], [5.485, 7.522, 8.786], [5.671, 13.098, 3.846], [9.604, 7.24, 8.593], [9.621, 5.442, 12.432], [4.44, 6.086, 5.051], [8.149, 1.7, 13.661], [0.335, 10.971, 12.28], [10.394, 3.174, 8.005], [2.243, 5.665, 0.243], [8.57, 13.689, 6.238], [6.836, 10.879, 11.087], [5.821, 4.527, 1.723], [5.393, 10.308, 8.782], [10.209, 3.855, 5.068], [2.772, 1.769, 4.93], [13.25, 3.401, 5.372], [0.113, 9.372, 0.337], [10.675, 3.916, 1.804], [2.912, 13.261, 9.954], [6.016, 12.667, 0.058], [5.575, 5.027, 12.021], [8.743, 0.947, 1.952], [4.393, 3.655, 8.223], [1.716, 6.617, 5.363]]}}, "structure_relaxed_by_dft": {"cubic_cell_side_angstrom": 14.323, "positions_angstrom": {"Ge": [[8.753, 6.959, 4.201], [12.543, 12.256, 4.443], [11.214, 5.421, 9.958], [10.669, 11.303, 1.025], [5.085, 8.421, 4.491], [3.314, 7.879, 10.326], [10.256, 3.164, 13.728], [11.865, 1.256, 8.847]], "Si": [[11.481, 7.484, 7.126], [5.341, 0.947, 8.136], [0.177, 7.142, 9.766], [4.199, 13.514, 1.864], [1.868, 10.711, 4.025], [6.237, 7.122, 1.051], [5.904, 7.485, 13.037], [7.452, 13.178, 2.032], [4.092, 4.604, 14.036]], "Te": [[14.113, 13.088, 9.439], [2.06, 3.441, 5.957], [7.787, 2.285, 10.817], [7.45, 8.716, 5.62], [11.272, 8.844, 0.259], [2.304, 11.819, 1.769], [12.666, 7.214, 11.505], [1.353, 9.322, 9.375], [11.463, 0.28, 4.735], [2.054, 5.588, 10.383], [11.339, 7.214, 4.594], [13.641, 1.159, 3.201], [11.0, 11.101, 11.458], [9.876, 12.773, 13.322], [1.022, 4.62, 2.045], [14.109, 0.914, 7.584], [8.684, 11.072, 2.723], [10.389, 13.38, 9.098], [13.444, 5.949, 7.757], [10.682, 10.771, 5.618], [13.083, 2.554, 10.817], [0.72, 8.606, 3.196], [3.801, 10.392, 5.606], [12.418, 1.784, 13.295], [12.186, 9.851, 7.723], [4.96, 9.053, 1.989], [13.029, 12.098, 1.874], [7.882, 4.553, 4.901], [3.934, 9.011, 12.624], [3.548, 2.232, 13.413], [0.499, 12.043, 5.669], [3.406, 13.93, 7.226], [6.892, 4.217, 8.859], [2.925, 1.442, 1.668], [7.992, 8.385, 11.881], [5.972, 0.079, 10.412], [8.718, 7.242, 1.56], [2.445, 12.418, 12.699], [7.337, 1.344, 6.651], [12.88, 5.686, 1.295], [5.387, 7.87, 8.726], [5.736, 13.295, 3.882], [9.455, 6.938, 8.494], [9.446, 4.926, 11.995], [3.918, 6.103, 4.86], [7.996, 1.831, 13.935], [13.706, 11.759, 12.227], [10.248, 3.349, 8.281], [2.224, 6.237, 0.11], [8.898, 13.354, 6.676], [7.235, 10.899, 11.188], [5.72, 4.725, 1.653], [5.588, 10.561, 8.877], [10.403, 3.643, 5.514], [3.514, 1.339, 4.974], [13.805, 3.423, 4.758], [13.898, 9.225, 13.547], [10.835, 3.987, 1.846], [2.354, 13.854, 10.379], [5.883, 13.045, 0.033], [5.433, 5.258, 11.998], [9.254, 0.605, 1.841], [4.352, 3.242, 8.613], [1.437, 7.171, 5.413]]}}, "run_times": ["a learned potential's quench at 0.5 K/ps in LAMMPS, 4 melts to a run, 4 runs (400 atoms): 3,749 to 4,236 s each on 4 vCPUs (Intel Xeon).", "a learned potential's quench of 6 small cells in LAMMPS (81 atoms): 145 s on 4 vCPUs (Intel Xeon).", "r²SCAN-D3 relaxation, 6 runs (81 atoms): 271 to 903 s each on 16 vCPUs (AMD EPYC, Intel Xeon).", "r²SCAN-D3 single point, 6 runs (81 atoms): 9 to 35 s each on 16 vCPUs (AMD EPYC, Intel Xeon).", "HSE06 single point, 6 runs (81 atoms): 27 to 106 s each on 16 vCPUs (AMD EPYC, Intel Xeon)."]}